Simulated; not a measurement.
{"material": "amorphous Sb₁₆Se₈₄", "family": "chalcogenide glasses", "design": {"Ge": 0, "As": 0, "Sb": 16, "Si": 0, "Ga": 0, "chalcogens": {"Se": 100}}, "nominal_atomic_percent": {"Sb": 16, "Se": 84.0}, "method": "One small cell of this glass. Two learned potentials were used, both NEPs fitted to r²SCAN-D3. The second is the first, fitted further with 1,739 structures of Sb with S, Se or Te. The second quenched this cell from the melt, at the density of its own larger glasses. The first's quench, which is also among the runs, only gave the glass's own record its density. r²SCAN-D3 in the DFT code relaxed the atoms without spin, with the volume held, and HSE06 was run on the result. A gap lies between a cell's highest filled and lowest empty levels at Γ. The gap without tail states leaves about four orbitals per hundred atoms out of each band. The formation energy is from the elements' crystals, with no correction. The quench is many orders of magnitude faster than any real melt's, and the glass has no hydrogen or pores, so a deposited film may be denser or lighter. This composition may crystallise or unmix when it is really melted. The potentials' structures are approximate, which can leave the gaps a little too narrow, and the second's haven't been compared with measurements. No glass with Sb and without Ge was compared with measurements.", "check_against_measurements": "None of these values has been checked against measurements.", "atoms_in_the_cell": {"Sb": 12, "Se": 65}, "shows_crystalline_order": false, "formation_energy_ev_per_atom": -0.013, "r2scan_gap_ev": null, "r2scan_gap_without_tail_states_ev": 1.656, "hse06_gap_ev": null, "hse06_gap_without_tail_states_ev": 2.191, "relaxation": {"converged": true, "largest_force_left_ev_per_angstrom": 0.019}, "structure_from_the_learned_potential": {"cubic_cell_side_angstrom": 13.521, "positions_angstrom": {"Sb": [[10.516, 13.078, 1.372], [3.146, 8.224, 10.005], [6.693, 10.156, 4.559], [6.012, 6.623, 4.61], [13.477, 7.38, 11.745], [9.721, 1.049, 7.324], [13.184, 10.034, 1.285], [10.386, 7.833, 2.719], [4.02, 3.243, 7.147], [1.211, 2.216, 9.812], [12.177, 11.034, 5.048], [11.177, 3.333, 10.7]], "Se": [[10.442, 9.764, 8.225], [2.682, 4.311, 9.055], [7.827, 8.119, 5.714], [0.468, 13.188, 10.892], [0.109, 12.845, 0.975], [0.729, 7.717, 9.278], [9.96, 13.501, 9.719], [11.818, 10.886, 12.539], [5.463, 8.53, 2.943], [9.911, 11.17, 6.441], [10.361, 5.517, 11.932], [4.747, 11.601, 10.435], [3.213, 6.182, 11.694], [9.028, 7.925, 0.448], [4.82, 1.05, 3.881], [5.041, 6.83, 13.029], [6.679, 5.342, 12.238], [7.626, 9.784, 0.577], [12.704, 8.498, 5.562], [11.398, 8.971, 11.341], [0.053, 3.605, 11.665], [8.039, 10.846, 12.031], [2.622, 6.046, 3.128], [10.738, 1.914, 0.086], [10.876, 0.434, 3.875], [1.221, 13.278, 2.986], [6.832, 2.234, 9.639], [2.778, 2.741, 1.39], [11.128, 7.777, 7.158], [12.701, 1.909, 4.062], [1.33, 9.616, 12.678], [8.542, 3.192, 8.357], [9.394, 6.594, 10.083], [2.822, 11.55, 3.05], [6.406, 9.942, 10.589], [4.838, 10.496, 6.449], [1.645, 4.83, 1.404], [3.994, 11.968, 12.629], [1.885, 0.041, 6.539], [10.621, 10.454, 2.984], [9.005, 3.103, 1.081], [7.425, 13.508, 6.439], [11.973, 3.922, 3.071], [3.603, 9.819, 13.43], [3.686, 0.724, 7.907], [8.108, 13.268, 2.491], [12.936, 12.404, 9.002], [3.51, 8.566, 6.383], [2.075, 3.123, 5.385], [4.705, 3.07, 2.656], [1.564, 5.382, 5.135], [1.383, 9.774, 3.491], [12.901, 2.423, 7.874], [1.174, 11.588, 7.624], [11.091, 5.059, 4.9], [12.628, 7.405, 1.495], [7.075, 2.353, 13.508], [7.776, 5.233, 3.195], [7.808, 0.324, 10.619], [6.601, 1.834, 5.204], [6.724, 0.131, 0.675], [4.392, 7.071, 7.987], [11.964, 4.484, 8.478], [8.868, 4.189, 4.986], [7.08, 6.17, 10.08]]}}, "structure_relaxed_by_dft": {"cubic_cell_side_angstrom": 13.521, "positions_angstrom": {"Sb": [[10.8, 13.384, 1.476], [3.415, 8.594, 10.092], [7.015, 10.033, 4.426], [6.049, 6.576, 4.329], [0.207, 7.797, 11.776], [9.375, 1.021, 7.216], [12.858, 10.058, 1.315], [10.351, 7.646, 2.814], [3.855, 3.115, 7.457], [0.999, 2.643, 10.147], [12.019, 10.525, 5.304], [11.04, 4.226, 10.041]], "Se": [[10.487, 9.83, 8.493], [2.445, 4.503, 9.112], [7.984, 7.871, 5.47], [13.365, 12.826, 10.698], [0.278, 12.762, 1.562], [0.991, 8.143, 9.308], [8.799, 13.241, 9.391], [11.685, 11.62, 11.814], [5.156, 8.703, 3.171], [9.694, 10.868, 6.49], [10.295, 6.363, 11.469], [4.819, 12.248, 11.957], [3.252, 6.597, 11.797], [8.46, 8.113, 1.008], [4.798, 0.114, 3.566], [5.136, 7.07, 13.147], [6.464, 5.206, 12.614], [8.268, 10.464, 0.744], [12.412, 8.024, 5.934], [11.502, 9.256, 11.426], [13.128, 4.307, 11.595], [8.311, 10.87, 11.973], [3.719, 4.849, 3.058], [11.946, 2.059, 0.676], [10.83, 0.417, 4.086], [0.938, 12.895, 3.814], [6.615, 2.365, 9.655], [2.732, 1.861, 1.123], [10.746, 7.69, 7.617], [12.535, 1.948, 4.487], [1.236, 10.088, 12.707], [7.921, 3.108, 7.77], [8.522, 7.206, 10.176], [2.395, 11.06, 3.822], [6.096, 10.45, 11.26], [5.615, 10.797, 6.528], [2.772, 4.208, 1.013], [4.067, 11.639, 0.631], [2.712, 13.03, 6.713], [10.571, 10.301, 3.132], [10.134, 3.518, 0.821], [7.646, 13.354, 5.61], [11.693, 4.061, 3.865], [3.227, 9.513, 0.372], [3.417, 0.79, 8.6], [8.198, 0.575, 1.503], [12.99, 12.712, 8.387], [3.948, 9.158, 6.7], [2.137, 2.655, 5.533], [4.986, 1.253, 1.492], [2.096, 4.867, 4.748], [0.889, 9.275, 3.302], [12.821, 2.562, 8.116], [1.38, 11.44, 7.78], [9.897, 4.513, 5.314], [12.537, 7.294, 1.5], [8.908, 3.038, 12.392], [7.508, 5.394, 2.466], [6.465, 0.097, 9.179], [5.788, 1.324, 5.295], [8.437, 0.694, 12.71], [4.735, 7.469, 8.168], [12.394, 4.873, 7.893], [7.993, 3.781, 4.124], [6.879, 5.527, 10.335]]}}, "notes_on_the_results": {"why_null": "Values of r2scan_gap_ev and hse06_gap_ev that aren't known to be sound are left out."}, "run_times": ["the first learned potential's quench at 0.5 K/ps in LAMMPS, 4 melts to a run, 4 runs (400 atoms): 5,375 to 6,196 s each on 4 vCPUs (AMD EPYC).", "the second learned potential's quench at 0.5 K/ps in LAMMPS, 16 melts to a run: 7,482 s on 16 vCPUs (AMD EPYC).", "the second learned potential's quench of small cells in LAMMPS, 6 cells to a run: 124 s on 8 vCPUs (AMD EPYC).", "r²SCAN-D3 relaxation of the atoms in the DFT code, 6 cells to a run: 1,274 s on 16 vCPUs (Intel Xeon).", "HSE06 single point, 6 cells to a run: 183 s on 16 vCPUs (AMD EPYC).", "r²SCAN-D3 single point, 6 cells to a run: 44 s on 16 vCPUs (AMD EPYC)."]}